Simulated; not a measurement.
{"property": "nucleation of a metal on a surface: a small cluster, flat against heaped", "metal": "Co", "atoms": 6, "substrate": "bare β-Si₃N₄(0001)", "series": ["Co clusters on bare β-Si₃N₄(0001), by the number of atoms", "Clusters of 6 atoms on bare β-Si₃N₄(0001), by the metal", "Clusters of 6 Co atoms, by the substrate"], "slab": "The slab was cut from the bulk crystal, with five atomic planes. Its lowest layers are held at the bulk's places, and their cut bonds are capped with H. Its top was annealed with the learned potential PET-MAD-S 1.6, and r²SCAN+rVV10 then chose among several forms. Its cell has 123 atoms. This is the cleaved face, whose threefold Si and twofold N atoms have states in the gap. The crystal's own narrow channels run straight through the slab, to its held back. So a structure in which the slab's atoms have moved far can count some of that gain as binding.", "method": "Plane-wave PAW DFT, with a dipole correction, a 2×2 k-mesh and 0.03 eV of Gaussian smearing, from which the energies are extrapolated to none. r²SCAN+rVV10 (cutoff 510 eV) chose the structures. PBEsol (510 eV) and rev-vdW-DF2 (510 eV) relaxed those again wherever they give a value, with no wider search. All are on r²SCAN+rVV10's lattice. HSE06+D3(BJ) (510 eV) gives single points on r²SCAN+rVV10's structures. In the DFT code each final energy had a search for lower electronic states with collinear spins, which doesn't try every magnetic order. There is no spin–orbit, zero-point or thermal term, and no vibrations were calculated. The free atom is in each method's lowest state, which needn't be the real atom's.", "search": "The learned potentials PET-MAD-S v1.6.0 and PET-OMat-S v1.0.0 (with D3) and a third one relaxed 510 random, grown and altered starts, and any that split or came within 4.3 Å of its periodic image was dropped. r²SCAN+rVV10 at 450 eV on a 1×1 k-mesh shifted off Γ began to relax 21 of their low structures, and went on with 7, of which 2 had the full settings. A potential also chose some of the relaxations' steps, but every structure here ends on DFT's own forces (at most 0.06 eV/Å, or 0.08 in the other relaxed methods).", "definitions": "A cluster is heaped if an atom sits on top of others, or stands over 1.2 Å above one and clearly further from the slab, so an upright one counts. Any other is called flat, and can be tilted, puckered or even three-dimensional. Either may be a saddle. One under which a bond of the slab has parted counts apart, as reacted. Reactions, alloying and defects weren't searched for. But for their difference, the energies are of the lower of flat and heaped, and a positive binding is a gain.", "known_errors": "This method missed our own marks against measurements. In r²SCAN+rVV10, dimers' binding on metals had a median error of 47% (0.09 eV; always guessing the measured median gives 34%), too strong in 6 of 14, with the right sign in 10 of 11 changes over 0.1 eV. Lone atoms' binding, nearly all on metals, had a median error of 26% (0.53 eV; always guessing the measured median gives 15%), too strong in 21 of 26, with the right sign in 48 of 62 changes over 0.1 eV. Whether the flat cluster of six is the lower gave the observed wetting in 50 of 59 pairs, and wrongly said 'wets' in 9 and 'does not wet' in 0, while guessing that metals alone are wetted gets 50. No nitride, silica or passivated face was among these. A search of twice the effort from another seed, on 25 random pairs of this sort, ended over 0.1 eV lower for 8 of 129 structures and as much higher for 1 (by at most 1.2 eV, or 11% of that one's binding against free atoms). It found 6 forms that the first hadn't, and missed 3. With a denser mesh (and a metal one layer thicker) or a wider sheet, the binding per atom of 12 clusters of four against free atoms moved by at most 0.09 eV (2%). Heaped less flat moved by at most 0.11 eV (10% of its mean size), but for one case whose new search missed the lowest heap, by 2.0 eV.", "doubts": ["Some of these results are doubtful; see the notes after them."], "note": "Its heaped form reaches 1.3 Å deeper than the flat one, into the surface or a hollow of it, and so isn't a mound on top.", "energies_eV": {"heaped less flat, for the whole cluster (positive if flat is lower)": {"r²SCAN+rVV10": 1.01, "PBEsol": 0.85, "rev-vdW-DF2": 0.99, "HSE06+D3(BJ)": 1.28}, "binding per atom, against lone adatoms": {"r²SCAN+rVV10": -0.14, "PBEsol": -0.04, "rev-vdW-DF2": 0.01, "HSE06+D3(BJ)": -0.18}, "binding of the last atom, against a lone adatom": {"r²SCAN+rVV10": -0.1, "PBEsol": 0.15, "rev-vdW-DF2": 0.2}, "energy per atom over the bulk metal": {"r²SCAN+rVV10": 0.44, "PBEsol": 0.74, "rev-vdW-DF2": 0.64}, "binding per atom, against free atoms": {"r²SCAN+rVV10": 4.46, "PBEsol": 5.08, "rev-vdW-DF2": 4.53, "HSE06+D3(BJ)": 3.82}, "binding against two clusters, of 4 and 2 atoms": {"r²SCAN+rVV10": -0.31, "PBEsol": -0.49, "rev-vdW-DF2": -0.32, "HSE06+D3(BJ)": -0.16}, "binding against two clusters, of 3 and 3 atoms": {"r²SCAN+rVV10": -0.54, "PBEsol": -0.86, "rev-vdW-DF2": -0.78}}, "agreement_on_the_sign": {"heaped less flat, for the whole cluster (positive if flat is lower)": "all 4 methods agree", "binding per atom, against lone adatoms": "too close to tell, as a value is within 0.04 eV of zero"}, "structures_in_r²SCAN+rVV10": {"surface_cell_ang": [[13.16, 0.0], [-6.58, 11.4]], "flat": {"shape": "three-dimensional", "raised_atoms": 0, "distances_between_neighbours_ang": [2.29, 2.3, 2.33, 2.39, 2.72, 3.27], "each_atom's_nearest_in_the_slab_ang": ["N 1.88", "N 1.96, N 2.01", "N 2.04, N 2.08", "N 1.88", "N 1.88", "N 1.96"], "heights_over_the_clean_slab's_highest_atom_but_H_ang": [1.0, 0.35, 0.41, 0.99, 1.02, 1.07], "largest_move_of_a_slab_atom_but_H_ang": 0.47, "bader_charge_e": 2.66, "atoms'_Hirshfeld_moments_muB": [2.2, 2.1, 1.7, 2.4, 2.4, 2.3], "moment_of_the_cell_muB": 14.0, "highest_filled_and_lowest_empty_level_on_the_mesh_from_the_vacuum_eV": [-4.78, -3.97], "binding_within_the_cluster_lifted_off_and_frozen_eV": 8.4, "binding_of_that_frozen_cluster_to_the_slab_eV": 18.33, "distance_to_its_periodic_image_ang": 5.0, "atoms_from_its_middle_ang": ["Co -0.58 5.59 0.19", "Co 0.22 3.54 -0.46", "Co -0.71 0.99 -0.40", "Co 1.68 -3.36 0.18", "Co -0.28 -4.57 0.21", "Co -0.34 -2.19 0.27"], "nearest_slab_atoms_ang": ["N 2.60 -4.38 -1.09", "N 0.18 6.75 -1.07", "N -1.64 -4.78 -1.07", "N 0.07 -0.78 -1.03", "N -1.48 2.81 -1.07", "N 2.12 3.26 -1.05", "Si -2.21 4.40 -0.94", "Si 1.45 1.68 -1.15", "Si -2.11 -3.15 -0.94", "Si 1.77 -1.28 -0.94", "N -1.85 0.46 -2.43", "Si 1.50 -5.68 -0.96", "Si -1.13 2.03 -2.59", "N 0.56 1.69 -2.66", "Si -0.83 -0.94 -2.51", "Si -0.83 6.65 -2.50", "N -1.84 5.23 -2.49", "Si 3.05 -3.54 -2.49", "Si -1.18 -5.65 -2.46", "Si 1.81 6.71 -1.30", "N 2.29 -1.97 -2.49", "N 0.56 -5.81 -2.49", "N -1.82 -2.35 -2.50", "N 2.54 0.36 -0.81", "Si 2.93 4.00 -2.39"]}, "heaped": {"shape": "three-dimensional", "raised_atoms": 3, "distances_between_neighbours_ang": [2.37, 2.38, 2.38, 2.43, 2.47, 2.56, 2.58, 2.59, 3.02], "each_atom's_nearest_in_the_slab_ang": ["N 1.95", "N 2.23, N 2.31, N 2.37, N 2.47, N 2.52", "N 1.94", "N 1.99", "N 1.96", "N 1.98, N 2.08"], "heights_over_the_clean_slab's_highest_atom_but_H_ang": [1.03, -0.92, 1.18, 1.04, 1.12, 0.45], "largest_move_of_a_slab_atom_but_H_ang": 0.55, "bader_charge_e": 2.4, "atoms'_Hirshfeld_moments_muB": [1.7, 2.1, 2.2, 1.8, 2.2, 1.9], "moment_of_the_cell_muB": 12.0, "highest_filled_and_lowest_empty_level_on_the_mesh_from_the_vacuum_eV": [-4.57, -3.68], "binding_within_the_cluster_lifted_off_and_frozen_eV": 10.55, "binding_of_that_frozen_cluster_to_the_slab_eV": 15.18, "distance_to_its_periodic_image_ang": 8.3, "atoms_from_its_middle_ang": ["Co 0.21 -0.08 0.38", "Co -1.43 0.06 -1.57", "Co -2.08 1.10 0.53", "Co 2.14 1.28 0.39", "Co -1.85 -1.27 0.47", "Co 3.00 -1.09 -0.20"], "nearest_slab_atoms_ang": ["N -1.49 2.20 -0.96", "N 1.16 -1.15 -0.95", "N -3.18 -1.32 -0.96", "N 3.26 2.36 -0.86", "N 4.95 -1.41 -0.86", "Si -3.85 0.23 -0.70", "Si -0.14 -2.31 -0.74", "Si 0.21 1.99 -0.74", "N -3.47 1.01 -2.34", "N 3.14 -0.01 -2.32", "N -1.05 -2.26 -2.32", "Si 4.13 -1.46 -2.40", "N 0.61 1.29 -2.38", "Si 2.63 -3.58 -0.94", "Si -2.49 2.47 -2.32", "Si -2.82 -2.25 -2.33", "N 3.05 -2.77 -2.46", "Si 1.43 -0.24 -2.38", "Si 2.48 3.79 -1.12", "N 0.84 3.76 -0.66", "Si 3.82 1.58 -2.30", "N -1.53 2.39 -3.81", "N -3.27 -1.40 -3.81", "Si -3.95 0.20 -3.79"]}}, "states_in_HSE06+D3(BJ)": {"flat": {"moment_of_the_cell_muB": 10.0, "highest_filled_and_lowest_empty_level_on_the_mesh_from_the_vacuum_eV": [-4.85, -3.08]}, "heaped": {"moment_of_the_cell_muB": 12.0, "highest_filled_and_lowest_empty_level_on_the_mesh_from_the_vacuum_eV": [-4.71, -2.9]}, "clean slab": {"band_edges_from_the_vacuum_on_a_3x3_mesh_through_Gamma_eV": [-6.75, -3.02]}, "D3's_part_of_heaped_less_flat_which_can_jump_with_coordination_eV": -0.08}, "lone_adatom": {"binding_against_the_free_atom_eV": {"r²SCAN+rVV10": 4.59, "PBEsol": 5.12, "rev-vdW-DF2": 4.53, "HSE06+D3(BJ)": 4.0}, "in_r²SCAN+rVV10": {"each_atom's_nearest_in_the_slab_ang": ["N 1.93, N 2.05"], "heights_over_the_clean_slab's_highest_atom_but_H_ang": [0.16], "largest_move_of_a_slab_atom_but_H_ang": 0.37, "bader_charge_e": 0.79, "atoms'_Hirshfeld_moments_muB": [2.0], "moment_of_the_cell_muB": 1.0, "highest_filled_and_lowest_empty_level_on_the_mesh_from_the_vacuum_eV": [-5.47, -3.9]}}, "free_atom's_unpaired_electrons": {"r²SCAN+rVV10": 3.0, "PBEsol": 3.0, "rev-vdW-DF2": 3.0, "HSE06+D3(BJ)": 3.0}, "bulk_metal_cohesive_energy_eV": {"r²SCAN+rVV10": 4.89, "PBEsol": 5.82, "rev-vdW-DF2": 5.17}, "fcc_Co_over_the_hcp_that_is_the_reference_eV": {"r²SCAN+rVV10": -0.04, "PBEsol": 0.02, "rev-vdW-DF2": 0.02}, "clean_slab_in_r²SCAN+rVV10": {"band_edges_from_the_vacuum_on_a_3x3_mesh_through_Gamma_eV": [-6.19, -3.34]}, "other_runs": "Those of the lone adatom, the clean slab and the other references are in this pair's record of two atoms, and each smaller cluster's in its own.", "notes_on_the_results": {"doubts": ["An atom of the heaped cluster of 5 lies 1.0 Å below the slab's highest atom but H, and so in the surface or a hollow of it.", "An atom of the heaped cluster lies 0.9 Å below the slab's highest atom but H, and so in the surface or a hollow of it.", "The program questioned the state or energy of the flat cluster in HSE06+D3(BJ) (dispersion_reference_change, unconfirmed_state)."]}, "run_times": ["relaxations with a learned potential, and not DFT, 5 runs (129 atoms): 1 to 30 s each on one shared H100.", "search for a cluster's structures on the learned potential PET-MAD-S v1.6.0 (129 atoms): 759 s on 8 vCPUs (Intel Xeon).", "search for a cluster's structures on the learned potential PET-OMat-S v1.0.0 (129 atoms): 535 s on 8 vCPUs (Intel Xeon).", "r²SCAN+rVV10 points of a first look at a cluster, in the DFT code, 9 runs (129 atoms): 114 to 500 s each on 8 vCPUs (AMD EPYC, Intel Xeon).", "r²SCAN+rVV10 points of a first look at a cluster (first steps chosen on PET-MAD-S v1.6.0, corrected to them), in the DFT code, 4 runs (129 atoms): 156 to 395 s each on 8 vCPUs (AMD EPYC).", "r²SCAN+rVV10 points of a first look at a cluster (first steps chosen on PET-OMat-S v1.0.0, corrected to them), in the DFT code, 8 runs (129 atoms): 136 to 1,060 s each on 8 vCPUs (AMD EPYC, AMD EPYC 9755, Intel Xeon).", "r²SCAN+rVV10 points that relax a cluster, in the DFT code (129 atoms): 384 s on 8 vCPUs (AMD EPYC).", "r²SCAN+rVV10 points that relax a cluster (first steps chosen on PET-OMat-S v1.0.0, corrected to them), in the DFT code, 5 runs (129 atoms): 153 to 1,292 s each on 8 vCPUs (AMD EPYC, AMD EPYC 9755, Intel Xeon).", "r²SCAN+rVV10 points that relax a cluster (first steps chosen on PET-MAD-S v1.6.0, corrected to them), in the DFT code (129 atoms): 510 s on 8 vCPUs (AMD EPYC).", "r²SCAN+rVV10 points that relax a cluster, with the search for lower states, in the DFT code (129 atoms): 4,568 s on 16 vCPUs (Intel Xeon).", "r²SCAN+rVV10 points that relax a cluster, with the search for lower states (first steps chosen on PET-OMat-S v1.0.0, corrected to them), in the DFT code (129 atoms): 1,184 s on 16 vCPUs (AMD EPYC).", "PBEsol points that relax a cluster, with the search for lower states, in the DFT code (129 atoms): 488 s on 16 vCPUs (AMD EPYC).", "rev-vdW-DF2 points that relax a cluster, with the search for lower states, in the DFT code (129 atoms): 1,424 s on 16 vCPUs (AMD EPYC 9755).", "HSE06+D3(BJ) single point of a cluster on its slab, with the search for lower states, in the DFT code, 2 runs (129 atoms): 10,248 to 15,198 s each on 32 vCPUs (AMD EPYC 9755).", "r²SCAN+rVV10 single points of a cluster lifted off its slab, with the search for lower states, in the DFT code, 2 runs (6 atoms): 3,184 to 3,844 s each on 8 vCPUs (AMD EPYC 9755, Intel Xeon).", "PBEsol points that relax a cluster, with the search for lower states (first steps chosen on PET-OMat-S v1.0.0, corrected to them), in the DFT code (129 atoms): 1,329 s on 16 vCPUs (AMD EPYC 9755).", "rev-vdW-DF2 points that relax a cluster, with the search for lower states (first steps chosen on PET-OMat-S v1.0.0, corrected to them), in the DFT code (129 atoms): 909 s on 16 vCPUs (Intel Xeon)."]}